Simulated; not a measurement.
{"property": "nucleation of a metal on a surface: a small cluster, flat against heaped", "metal": "Mg", "atoms": 3, "substrate": "Ag(111)", "series": ["Mg clusters on Ag(111), by the number of atoms", "Clusters of 3 atoms on Ag(111), by the metal", "Clusters of 3 Mg atoms, by the substrate"], "slab": "The slab was cut from the bulk crystal, and its lowest 32 atoms are held. Its cell has 64 atoms.", "method": "Plane-wave PAW DFT, with a dipole correction, a 3×3 k-mesh and 0.15 eV of Gaussian smearing, from which the energies are extrapolated to none. r²SCAN+rVV10 (cutoff 450 eV) chose the structures. RPBE (420 eV) and PBEsol (420 eV) relaxed those again wherever they give a value, with no wider search. Each of these has its own lattice constant. In the DFT code each final energy had a search for lower electronic states with collinear spins, which doesn't try every magnetic order. There is no spin–orbit, zero-point or thermal term, and no vibrations were calculated. The free atom is in each method's lowest state, which needn't be the real atom's.", "search": "The learned potentials PET-MAD-S v1.6.0 and PET-OMat-S v1.0.0 (with D3) relaxed 200 random, grown and altered starts, and any that split or came within 4.3 Å of its periodic image was dropped. r²SCAN+rVV10 at 450 eV on a 2×2 k-mesh shifted off Γ began to relax 7 of their low structures, and went on with 5, of which 4 had the full settings. A potential also chose some of the relaxations' steps, but every structure here ends on DFT's own forces (at most 0.06 eV/Å, or 0.08 in the other relaxed methods).", "definitions": "A cluster is heaped if an atom sits on top of others, or stands over 1.2 Å above one and clearly further from the slab, so an upright one counts. Any other is called flat, and can be tilted, puckered or even three-dimensional. Either may be a saddle. One under which a bond of the slab has parted counts apart, as reacted. Reactions, alloying and defects weren't searched for. But for their difference, the energies are of the lower of flat and heaped, and a positive binding is a gain.", "known_errors": "This method missed our own marks against measurements. In r²SCAN+rVV10, dimers' binding on metals had a median error of 47% (0.09 eV; always guessing the measured median gives 34%), too strong in 6 of 14, with the right sign in 10 of 11 changes over 0.1 eV. Lone atoms' binding, nearly all on metals, had a median error of 26% (0.53 eV; always guessing the measured median gives 15%), too strong in 21 of 26, with the right sign in 48 of 62 changes over 0.1 eV. Whether the flat cluster of six is the lower gave the observed wetting in 50 of 59 pairs, and wrongly said 'wets' in 9 and 'does not wet' in 0, while guessing that metals alone are wetted gets 50. No nitride, silica or passivated face was among these. A search of twice the effort from another seed, on 25 random pairs of this sort, ended over 0.1 eV lower for 8 of 129 structures and as much higher for 1 (by at most 1.2 eV, or 11% of that one's binding against free atoms). It found 6 forms that the first hadn't, and missed 3. With a denser mesh (and a metal one layer thicker) or a wider sheet, the binding per atom of 12 clusters of four against free atoms moved by at most 0.09 eV (2%). Heaped less flat moved by at most 0.11 eV (10% of its mean size), but for one case whose new search missed the lowest heap, by 2.0 eV.", "energies_eV": {"binding per atom, against lone adatoms": {"r²SCAN+rVV10": 0.14, "RPBE": 0.17, "PBEsol": 0.05}, "binding of the last atom, against a lone adatom": {"r²SCAN+rVV10": 0.34, "RPBE": 0.36, "PBEsol": 0.21}, "energy per atom over the bulk metal": {"r²SCAN+rVV10": 0.14, "RPBE": 0.27, "PBEsol": 0.04}, "binding per atom, against free atoms": {"r²SCAN+rVV10": 1.67, "RPBE": 1.06, "PBEsol": 1.67}}, "agreement_on_the_sign": {"binding per atom, against lone adatoms": "all 3 methods agree"}, "forms_not_found": {"heaped": "Of the heaped structures that r²SCAN+rVV10 followed, 2 became flat."}, "structures_in_r²SCAN+rVV10": {"surface_cell_ang": [[11.53, 0.0], [5.77, 9.99]], "flat": {"shape": "planar", "raised_atoms": 0, "distances_between_neighbours_ang": [3.1, 3.1, 3.1], "each_atom's_nearest_in_the_slab_ang": ["Ag 2.70, Ag 2.79, Ag 2.79", "Ag 2.70, Ag 2.79, Ag 2.79", "Ag 2.70, Ag 2.79, Ag 2.79"], "heights_over_the_clean_slab's_highest_atom_but_H_ang": [2.17, 2.17, 2.17], "largest_move_of_a_slab_atom_but_H_ang": 0.05, "bader_charge_e": 2.6, "atoms'_Hirshfeld_moments_muB": [0.0, 0.0, 0.0], "moment_of_the_cell_muB": 0.0, "work_function_eV": 3.64, "binding_within_the_cluster_lifted_off_and_frozen_eV": 0.6, "binding_of_that_frozen_cluster_to_the_slab_eV": 4.42, "distance_to_its_periodic_image_ang": 8.4, "atoms_from_its_middle_ang": ["Mg 1.55 -0.90 0.00", "Mg 0.00 1.79 0.00", "Mg -1.55 -0.89 0.00"], "nearest_slab_atoms_ang": ["Ag 2.91 -1.68 -2.20", "Ag 0.00 3.37 -2.20", "Ag -2.91 -1.68 -2.20", "Ag 0.00 -1.72 -2.17", "Ag -1.49 0.86 -2.17", "Ag 1.49 0.86 -2.17"]}}, "lone_adatom": {"binding_against_the_free_atom_eV": {"r²SCAN+rVV10": 1.53, "RPBE": 0.89, "PBEsol": 1.62}, "in_r²SCAN+rVV10": {"each_atom's_nearest_in_the_slab_ang": ["Ag 2.71, Ag 2.71, Ag 2.71"], "heights_over_the_clean_slab's_highest_atom_but_H_ang": [2.08], "largest_move_of_a_slab_atom_but_H_ang": 0.04, "bader_charge_e": 0.98, "atoms'_Hirshfeld_moments_muB": [0.0], "moment_of_the_cell_muB": 0.0, "work_function_eV": 3.85}}, "free_atom's_unpaired_electrons": {"r²SCAN+rVV10": 0.0, "RPBE": 0.0, "PBEsol": 0.0}, "bulk_metal_cohesive_energy_eV": {"r²SCAN+rVV10": 1.82, "RPBE": 1.33, "PBEsol": 1.72}, "clean_slab_in_r²SCAN+rVV10": {"work_function_eV": 4.53}, "other_runs": "Those of the lone adatom, the clean slab and the other references are in this pair's record of two atoms, and each smaller cluster's in its own.", "run_times": ["search for a cluster's structures on the learned potential PET-MAD-S v1.6.0 (67 atoms): 427 s on 8 vCPUs (AMD EPYC).", "search for a cluster's structures on the learned potential PET-OMat-S v1.0.0 (67 atoms): 236 s on 8 vCPUs (AMD EPYC).", "r²SCAN+rVV10 points of a first look at a cluster (first steps chosen on PET-MAD-S v1.6.0, corrected to them), in the DFT code, 6 runs (67 atoms): 17 to 18 s each on one H100.", "r²SCAN+rVV10 points of a first look at a cluster (first steps chosen on PET-OMat-S v1.0.0, corrected to them), in the DFT code (67 atoms): 15 s on one H100.", "r²SCAN+rVV10 points that relax a cluster, with the search for lower states (first steps chosen on PET-MAD-S v1.6.0, corrected to them), in the DFT code, 4 runs (67 atoms): 36 to 104 s each on one H100.", "RPBE points that relax a cluster, with the search for lower states (first steps chosen on PET-MAD-S v1.6.0, corrected to them), in the DFT code (67 atoms): 26 s on one H100.", "PBEsol points that relax a cluster, with the search for lower states (first steps chosen on PET-MAD-S v1.6.0, corrected to them), in the DFT code (67 atoms): 25 s on one H100.", "r²SCAN+rVV10 single points of a cluster lifted off its slab, with the search for lower states, in the DFT code (3 atoms): 14 s on one H100."]}